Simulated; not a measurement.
{"series": "Adsorption of the compounds MI4 on bare C54-TiSi₂(001)", "what_changes": "the central atom M", "about": "These values are gathered from the members' own records, and the series may have further members that aren't given here. A pair of members is compared in the methods that have both. The methods disagree on it if two put it in opposite orders, each by more than any stated margin, and it's otherwise too close to tell if one is within that margin. Signs are counted likewise. A percentage is null where the mean size is within the margin. Agreement between methods doesn't show that they're right.", "quantities": [{"quantity": "adsorption energy, in eV", "methods_and_checks": ["Plane-wave PAW DFT, with one adsorbate in a periodic slab's cell. A learned potential proposed the poses, r²SCAN+rVV10 relaxed the best, and the other functionals took its lowest structure, which they relaxed again on metals and left as it was elsewhere, so another form may be lower in them. Each value is for the lowest structure found in which the adsorbate stays whole, counted from the clean slab and the free adsorbate, and is negative for binding. A member that reacted in every start, or in effect in its lowest structure, is missing. Reactions weren't searched for and no barrier was calculated, so a member with no remark on a lower product may be only metastable too. Members can also differ in their cell, as each one's coverage shows, and unlike surfaces in their slab's thickness and in how fully they're ended."], "members": [{"member": "SiI4", "note": "0.6 per nm²; I bonded to the surface's Ti at 2.78 Å, with 1 I–Si bond much stretched, with 3 Si–Si bonds of the slab opened; counted from a metastable form of the clean slab; the search also met a lower product of a reaction, at -6.47 eV in r²SCAN+rVV10; its class is unchecked against measurements; its own record has a doubt", "r²SCAN+rVV10": -3.46, "rev-vdW-DF2": -3.57, "optB88-vdW": -3.63}, {"member": "TiI4", "note": "0.6 per nm²; Ti bonded to the surface's Si at 2.49 Å, with 2 I–Ti bonds much stretched; counted from a metastable form of the clean slab; its class is unchecked against measurements; its own record has a doubt", "r²SCAN+rVV10": -5.4, "rev-vdW-DF2": -5.18, "optB88-vdW": -5.12}, {"member": "HfI4", "note": "0.6 per nm²; Hf bonded to the surface's Si at 2.59 Å; counted from a metastable form of the clean slab; its class is unchecked against measurements", "r²SCAN+rVV10": -4.85, "rev-vdW-DF2": -4.68, "optB88-vdW": -4.63}], "agreement": {"margin": 0.05, "all methods": {"on_each_member's_sign": {"agree": 3, "disagree": 0}, "on_each_pair's_order": {"agree": 3, "disagree": 0}}, "rev-vdW-DF2 against r²SCAN+rVV10": {"on_each_member's_sign": {"agree": 3, "disagree": 0}, "on_each_pair's_order": {"agree": 3, "disagree": 0}, "mean_difference": 0.0933, "mean_absolute_difference_as_percent_of_the_mean_size": 3.6, "mean_absolute_difference_in_changes_between_members_as_percent_of_their_mean_size": 17.0}, "optB88-vdW against r²SCAN+rVV10": {"on_each_member's_sign": {"agree": 3, "disagree": 0}, "on_each_pair's_order": {"agree": 3, "disagree": 0}, "mean_difference": 0.11, "mean_absolute_difference_as_percent_of_the_mean_size": 4.9, "mean_absolute_difference_in_changes_between_members_as_percent_of_their_mean_size": 23.2}}}]}